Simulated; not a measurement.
{"formula": "YAu4Ge2", "space_group": "Cmmm", "property": "plasma frequency and Fermi velocity", "method": {"name": "r²SCAN", "program": "The DFT code and BoltzTraP2 26.3.1", "known_error": "In our tests on 28 metals, its plasma frequencies missed the measured ones by 13% in the median and were mostly too high, most of all in the magnets Fe and FeSn, at 1.7 and 2.6 times the measured."}, "notes": ["BoltzTraP2 interpolated the bands from 650 irreducible k-points. The sums over the Fermi surface are at 300 K, without spin–orbit coupling. The plasma frequency is Drude's, unscreened. All electrons are taken to have one mean free path λ, which isn't calculated. Correlations that make electrons heavier are left out."], "caution": "The crystal's structure or ground state is in some doubt; see the notes after the results.", "structure": {"cell": {"a": 4.434, "b": 13.871, "c": 4.385}, "sites": [["Y", "2a", 0, 0, 0], ["Au", "4i", 0, 0.3205, 0], ["Au", "4j", 0, 0.1738, 0.5], ["Ge", "4j", 0, 0.413, 0.5]], "relaxed_in": "r²SCAN", "starting_structure": "a guess, made by putting other elements into a structure that a learned potential had relaxed, and scaling its cell"}, "values": {"plasma_frequency_eV": 5.75, "rms_fermi_velocity_1e5_m_per_s": 9.64, "resistivity_times_mean_free_path_1e-16_ohm_m2": 14.7, "lowest_plasma_frequency_eV": 5.57, "highest_plasma_frequency_eV": 5.98, "resistivity_times_mean_free_path_along_best_axis_1e-16_ohm_m2": 13.5, "resistivity_times_mean_free_path_along_worst_axis_1e-16_ohm_m2": 15.5}, "ground_state": {"method": "r²SCAN", "program": "dft", "energy_above_hull_meV_per_atom": 85, "magnetic_order": "none"}, "notes_on_the_results": {"notes": ["The plasma frequency is 5.98 eV along b, 5.71 along a and 5.57 along c, with a root mean square of 5.75. On their own k-mesh, these sums have 0.26 states per eV and atom at the Fermi level.", "The resistivity times λ is 13.5 × 10⁻¹⁶ Ω m² along b, 15.3 along a and 15.5 along c, with a harmonic mean of 14.7.", "The remaining notes are on the crystal's structure and ground state.", "The crystal's relaxation moved far from the starting structure."]}, "run_times": {"this_property": ["r²SCAN single point with band energies (7 atoms, 336 k-points, bands at 110 k-points): 21 s on 4 vCPUs (AMD EPYC).", "r²SCAN single point with band energies, 4 runs (7 atoms, 336 k-points): from 9 s (bands at 264 k-points) to 15 s (bands at 650 k-points) on 16 vCPUs (AMD EPYC), summing to 45 s.", "BoltzTraP2, band interpolation and Boltzmann transport, 3 runs (7 atoms, 4 bands): from 10 s (650 irreducible k-points) to 12 s (264 irreducible k-points) on 4 vCPUs (Intel Xeon), summing to 34 s.", "Together these used 16 vCPU-minutes."]}}